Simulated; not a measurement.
{"series": "Local modes of H_i–O_i in bixbyite In₂O₃, by charge", "what_changes": "the charge", "about": "These values are gathered from the members' own records, and the series may have further members that aren't given here. A pair of members is compared in the methods that have both. The methods disagree on it if two put it in opposite orders, each by more than any stated margin, and it's otherwise too close to tell if one is within that margin. Signs are counted likewise. A percentage is null where the mean size is within the margin. Agreement between methods doesn't show that they're right.", "quantities": [{"quantity": "the harmonic wavenumber of the highest local vibrational mode of the defect's light atoms and their neighbours, in cm⁻¹", "methods_and_checks": ["Plane-wave PAW DFT in VASP, by finite displacements, in cells of 64 to 224 sites. Each method relaxes the defect itself, on one fixed lattice. A mode counts as local only outside the host's phonon bands, so a defect with none may still vibrate faster than one whose mode lies in a gap between them. Another method's value is for the mode that is highest in r²SCAN, though it may not be that method's own highest. It's r²SCAN's value times their ratio, which may be from a smaller cell or fewer k-points. A small v is a vacancy. For modes of H, r²SCAN passed a check against 43 measured lines, mostly stretches, in Si, Ge, III–V and II–VI compounds and oxides. Taking the anharmonic fundamental where one is given, it was 3.3% off on average and 12% at worst, and its changes between defects in one host were 15% off, with the right sign in all 61 that were over 3%. Ten of those stretches have only a harmonic value, which was 5% too high on average. With the same anharmonic shifts, HSE06 was about 4% off (mostly too high), PBEsol 6% (mostly too low) and RPBE 3%."], "members": [{"member": "-1", "note": "In r²SCAN it lies 488% above the host's phonon bands. The light atom with the largest share is H (94%), which is nearest to O at 0.97 Å.", "r²SCAN": 3693.0, "HSE06": 3769.0, "PBEsol": 3538.0, "RPBE": 3617.0}, {"member": "+1", "note": "In r²SCAN it lies 317% above the host's phonon bands. The light atom with the largest share is H (93%), which is nearest to O at 1.02 Å.", "r²SCAN": 2618.0, "HSE06": 2745.0, "PBEsol": 2105.0, "RPBE": 2399.0}], "agreement": {"margin": 10.0, "all methods": {"on_each_member's_sign": {"agree": 2, "disagree": 0}, "on_each_pair's_order": {"agree": 1, "disagree": 0}}, "HSE06 against r²SCAN": {"on_each_member's_sign": {"agree": 2, "disagree": 0}, "on_each_pair's_order": {"agree": 1, "disagree": 0}, "mean_difference": 102.0, "mean_absolute_difference_as_percent_of_the_mean_size": 3.2, "mean_absolute_difference_in_changes_between_members_as_percent_of_their_mean_size": 4.7}, "PBEsol against r²SCAN": {"on_each_member's_sign": {"agree": 2, "disagree": 0}, "on_each_pair's_order": {"agree": 1, "disagree": 0}, "mean_difference": -334.0, "mean_absolute_difference_as_percent_of_the_mean_size": 10.6, "mean_absolute_difference_in_changes_between_members_as_percent_of_their_mean_size": 33.3}, "RPBE against r²SCAN": {"on_each_member's_sign": {"agree": 2, "disagree": 0}, "on_each_pair's_order": {"agree": 1, "disagree": 0}, "mean_difference": -148.0, "mean_absolute_difference_as_percent_of_the_mean_size": 4.7, "mean_absolute_difference_in_changes_between_members_as_percent_of_their_mean_size": 13.3}}}]}